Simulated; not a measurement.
{"formula": "Ra4ZrRu3O12", "space_group": "R-3m", "property": "effective masses", "method": {"name": "r²SCAN without spin–orbit coupling or phonons, as the bare bands' conductivity masses, averaged over each edge's carriers at 300 K", "program": "The DFT code and BoltzTraP2 26.3.1"}, "notes": ["A carrier's mass is the harmonic mean over directions.", "The distance to the next band is the least at one k-point, among the states within 0.1 eV of the edge.", "The masses are averaged over magnetic domains.", "Spin–orbit coupling on its heavy atoms can change the masses markedly.", "The moments are held in their order, which a real crystal may have lost at 300 K. Another order, even of nearly the same energy, can halve or double a heavy mass.", "The remaining notes are on the crystal's structure and ground state.", "Nearly all the compounds of Ra from which the hull is built are copies of like elements' compounds, so a missing competing phase is likelier than usual.", "The magnetic orders were compared without spin–orbit coupling, which is strong on Ru, and can change which is lowest.", "r²SCAN can choose the wrong magnetic order, or give one to a crystal that really has none."], "caution": "Some of these results are doubtful; see the notes after them.", "structure": {"cell": {"a": 5.908, "c": 29.069}, "sites": [["Ra", "6c", 0, 0, 0.1286], ["Ra", "6c", 0, 0, 0.2873], ["Zr", "3a", 0, 0, 0], ["Ru", "3b", 0, 0, 0.5], ["Ru", "6c", 0, 0, 0.4124], ["O", "18h", 0.1516, 0.8484, 0.4555], ["O", "18h", 0.1638, 0.8362, 0.6258]], "relaxed_in": "r²SCAN", "starting_structure": "a guess, made by putting other elements into another crystal's structure, with its cell estimated from like compounds, by learned potentials and a fit to DFT's volumes"}, "values": {"electron_mass_mₑ": 6.0, "electron_masses_by_direction_mₑ": {"in the ab plane": 4.5, "along c": 17}, "electron_density_of_states_mass_mₑ": 7.1, "effective_density_of_conduction_states_at_300_K_per_cm3": 4.8e+20, "distance_to_the_next_conduction_band_of_its_spin_eV": 0.0, "hole_mass_mₑ": 9.8, "hole_masses_by_direction_mₑ": {"in the ab plane": 12, "along c": 7.3}, "hole_density_of_states_mass_mₑ": 10, "effective_density_of_valence_states_at_300_K_per_cm3": 8.4e+20, "distance_to_the_next_valence_band_of_its_spin_eV": 0.0}, "ground_state": {"method": "r²SCAN", "program": "dft", "energy_above_hull_meV_per_atom": 0, "magnetic_order": "antiferromagnetic"}, "notes_on_the_results": {"notes": ["The gap of these bands, 0.41 eV, is well under HSE06's, 1.38, but HSE06 can overstate the gaps of such compounds, so either may be the nearer.", "The real crystal may be a metal, without these band edges.", "The magnetic cell is twice as large as the crystal's primitive cell. That folds the bands, so the next band can be the same one, brought from another wavevector.", "The remaining notes are on the crystal's structure and ground state.", "Without a U, the gap in r²SCAN of a compound with moments on an open d shell can be several times too narrow."], "on_the_method": {"known_error": "We have no test on magnets or on bands as narrow as its electrons' and holes', whose masses depend strongly on the functional, and whose real carriers often hop as small polarons."}}, "run_times": {"this_property": ["r²SCAN single point with band energies, 6 runs (40 atoms, 100 k-points, spin-polarised): from 4.2 min (bands at 33 k-points) to 14 min (bands at 320 k-points) on 16 vCPUs (Intel Xeon), summing to 50 min.", "BoltzTraP2, band interpolation and Boltzmann transport (40 atoms, 20 bands, 400 irreducible k-points): 8 s on 4 vCPUs (AMD EPYC).", "Together these used 13 vCPU-hours."]}}